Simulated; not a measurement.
{"formula": "Y5Fe2S2", "space_group": "Cmcm", "property": "orbital make-up of the electronic states", "method": {"name": "r²SCAN, with Löwdin's projections of the states", "program": "our DFT code", "known_error": "In our tests on 61 crystals, our DFT code and VASP agreed within 0.05 eV on a centre and 1 point on a share nine times in ten, but another choice of orbitals often changes a share by 10 to 60% of itself, and typically moves a centre by 0.1 eV, or by 0.3 for an early metal's d and 0.7 for a metal's p."}, "notes": ["Our DFT code projects the states on free atoms' orbitals, made orthogonal by Löwdin's method, and our own script averages over energy, so counts and shares are approximate.", "A shell's centre is the mean energy of the middle 80% of its filled states, over all its element's atoms, and its marks are the means around their 10% and 90% points. Its count includes its share of the bonds, so a formally empty shell has one too.", "Energies are from the Fermi level, and states are counted down to −12 eV, or −17 for Y 4d and S 3p. A shell may have gaps between its marks, so its centre is a mean and needn't be a level. Weight in a distant band can pull a mark far out, and the centre too.", "Densities of states are of both spins, and are converged to about 5%, except beside narrow peaks and in dips. Those at the Fermi level are averaged over about 0.1 eV, so beside a steep edge they take in its tail.", "The rest of the states lies in shells that aren't named, such as most elements' outer s, or in no orbital, as between the atoms. Most metals' empty p shells aren't projected on, so their neighbours' counts and shares take in part of that weight.", "The d shell of Y is wide enough to take in part of the neighbours' states, so its weight in the filled states and at the Fermi level can be too high.", "The remaining notes are on the crystal's structure and ground state.", "r²SCAN can give a metal moments that are too large, or that the real one lacks, and can choose the wrong order."], "caution": "The crystal's structure or ground state is in some doubt; see the notes after the results.", "structure": {"cell": {"a": 3.753, "b": 14.607, "c": 14.499}, "sites": [["Y", "4c", 0, 0.1015, 0.25], ["Y", "8f", 0, 0.2559, 0.6093], ["Y", "8f", 0, 0.4553, 0.1083], ["Fe", "4c", 0, 0.3102, 0.25], ["Fe", "4c", 0, 0.9022, 0.25], ["S", "8f", 0, 0.1141, 0.0377]], "relaxed_in": "r²SCAN", "starting_structure": "a guess, made by putting other elements into another crystal's structure, and relaxing or resizing it with learned potentials"}, "values": {"filled_shells": {"Y 4d": {"electrons_per_atom": 2.1, "centre_eV": -2.08, "lower_mark_eV": -6.2, "upper_mark_eV": -0.3}, "Fe 3d": {"electrons_per_atom": 6.8, "centre_eV": -2.24, "lower_mark_eV": -3.6, "upper_mark_eV": -0.8}, "S 3p": {"electrons_per_atom": 4.7, "centre_eV": -4.86, "lower_mark_eV": -5.8, "upper_mark_eV": -3.4}}, "states_at_the_fermi_level_per_eV_per_atom": 0.56, "mean_states_per_eV_per_atom_in_ranges_from_the_fermi_level": {"−1.5 to 0 eV": 0.77, "−0.3 to 0 eV": 0.55, "0 to 0.3 eV": 0.63, "0 to 1.5 eV": 0.84}, "shares_at_the_fermi_level_percent": {"Y 4d": 58, "Fe 3d": 26, "S 3p": 3, "the rest": 14}, "states_at_the_fermi_level_per_eV_per_atom_of_its_element": {"Y 4d": 0.58, "Fe 3d": 0.64, "S 3p": 0.07}}, "ground_state": {"method": "r²SCAN", "program": "our DFT code", "energy_above_hull_meV_per_atom": 154, "magnetic_order": "antiferromagnetic"}, "notes_on_the_results": {"notes": ["Within 1.5 eV of the Fermi level the density of states, per eV and atom and averaged over about 0.1 eV, is highest (0.99) at −0.55 eV. It stays above half of that from −2.08 to −0.33 eV, which reaches beyond those 1.5 eV. Within 1.5 eV of the Fermi level it is lowest (0.48) at −0.30 eV.", "The remaining notes are on the crystal's structure and ground state.", "In its magnetic order, a distortion shifts atoms by up to 0.02 Å, which is averaged out in the structure that is given."]}, "run_times": {"this_property": ["Our DFT code, r²SCAN single point with density of states (36 atoms, 300 k-points, 1,620-point k-mesh for the density of states, spin-polarised): 46 min on 16 vCPUs (Intel Xeon)."]}}